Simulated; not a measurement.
{"formula": "La2MnGa10", "space_group": "I4/mmm", "property": "plasma frequency and Fermi velocity", "method": {"name": "r²SCAN", "program": "The DFT code and BoltzTraP2 26.3.1", "known_error": "In our tests on 28 metals, its plasma frequencies missed the measured ones by 13% in the median and were mostly too high, most of all in the magnets Fe and FeSn, at 1.7 and 2.6 times the measured."}, "notes": ["BoltzTraP2 interpolated the bands from 3927 irreducible k-points. The sums over the Fermi surface are at 300 K, without spin–orbit coupling. The plasma frequency is Drude's, unscreened. All electrons are taken to have one mean free path λ, which isn't calculated. Correlations that make electrons heavier are left out.", "These are the figures of the magnetic order that is given, and can change much with that order.", "The remaining notes are on the crystal's structure and ground state.", "r²SCAN can give a metal moments that are too large, or that the real one lacks, and can choose the wrong order."], "caution": "The crystal's structure or ground state is in some doubt; see the notes after the results.", "structure": {"cell": {"a": 4.342, "c": 26.897}, "sites": [["La", "4e", 0, 0, 0.1458], ["Mn", "2a", 0, 0, 0], ["Ga", "4d", 0, 0.5, 0.25], ["Ga", "4e", 0, 0, 0.3022], ["Ga", "4e", 0, 0, 0.3932], ["Ga", "8g", 0, 0.5, 0.052]], "relaxed_in": "r²SCAN", "starting_structure": "a guess, made by putting other elements into another crystal's structure, and relaxing or resizing it with learned potentials"}, "values": {"plasma_frequency_eV": 3.39, "rms_fermi_velocity_1e5_m_per_s": 5.56, "resistivity_times_mean_free_path_1e-16_ohm_m2": 27.1, "lowest_plasma_frequency_eV": 2.5, "highest_plasma_frequency_eV": 3.75, "resistivity_times_mean_free_path_along_best_axis_1e-16_ohm_m2": 23.2, "resistivity_times_mean_free_path_along_worst_axis_1e-16_ohm_m2": 40.7, "spin_polarisation_of_current_percent": 1}, "ground_state": {"method": "r²SCAN", "program": "dft", "energy_above_hull_meV_per_atom": 12, "magnetic_order": "ferromagnetic", "kind_of_order_is_decided_in_this_method": false}, "notes_on_the_results": {"notes": ["The plasma frequency is 3.75 eV in the ab plane and 2.50 along c, with a root mean square of 3.39.", "The resistivity times λ is 23.2 × 10⁻¹⁶ Ω m² in the ab plane and 40.7 along c, with a harmonic mean of 27.1.", "The mean plasma frequency is 2.40 eV for the majority spin and 2.39 eV for the minority spin, which add in squares. In these sums the two spins have 0.09 and 0.19 states per eV and atom, with root-mean-square velocities of 6.86 and 4.79 × 10⁵ m/s. With one relaxation time, the current's spin polarisation is 1%, in favour of the majority spin.", "The remaining notes are on the crystal's structure and ground state.", "The magnetic order is undecided, since the lowest states are too close to rank with confidence."]}, "run_times": {"this_property": ["r²SCAN single point with band energies, 16 runs (13 atoms, 576 k-points, spin-polarised): from 21 s (bands at 40 k-points) to 1.8 min (bands at 690 k-points) on 16 vCPUs (AMD EPYC), summing to 15 min.", "BoltzTraP2, band interpolation and Boltzmann transport, 5 runs (13 atoms): from 5 s (12 bands, 40 irreducible k-points) to 19 s (13 bands, 1,380 irreducible k-points) on 4 vCPUs (Intel Xeon), summing to 49 s.", "BoltzTraP2, band interpolation and Boltzmann transport (13 atoms, 13 bands, 3,927 irreducible k-points): 84 s on 32 vCPUs (AMD EPYC).", "Together these used 4.7 vCPU-hours."]}}